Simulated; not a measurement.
{"material": "amorphous Si₄₁Al₃₃Y₂₆ oxide", "family": "silicate, aluminate and oxynitride glasses", "design": {"Al": 33, "Mg": 0, "Sr": 0, "La": 0, "Y": 26, "Sc": 0, "Ta": 0, "Ti": 0, "nitrogen": 0}, "nominal_atomic_percent": {"Si": 15.16, "Al": 12.2, "Y": 9.61, "O": 63.03}, "method": "One small cell of this glass, which a learned potential quenched from the melt. r²SCAN in the DFT code relaxed the atoms without spin, in a cell whose volume the potential had set, and HSE06 was run on the result. A gap lies between a cell's highest filled and lowest empty levels at Γ, so tail and defect states count. The formation energy is from the elements' crystals and O₂ and N₂ molecules, with no correction. The quench is many orders of magnitude faster than any real melt's, and the glass has no hydrogen or pores, so a deposited film may be denser or lighter. This composition may crystallise or unmix when it is really melted.", "check_against_measurements": "None of these values has been checked against measurements.", "atoms_in_the_cell": {"Al": 10, "O": 51, "Si": 12, "Y": 8}, "shows_crystalline_order": false, "formation_energy_ev_per_atom": -3.25, "r2scan_gap_ev": 4.798, "hse06_gap_ev": 5.879, "relaxation": {"converged": true, "steps": 7, "energy_change_ev": -0.072, "largest_force_left_ev_per_angstrom": 0.052}, "structure_from_the_learned_potential": {"cubic_cell_side_angstrom": 10.247, "positions_angstrom": {"Al": [[0.786, 8.335, 1.245], [5.61, 6.675, 3.755], [9.657, 0.167, 6.636], [4.789, 1.598, 5.432], [6.917, 4.254, 5.397], [2.917, 3.69, 1.522], [5.446, 3.577, 3.348], [8.238, 0.471, 9.425], [10.127, 4.445, 2.389], [2.521, 3.665, 6.851]], "O": [[1.554, 9.815, 0.509], [1.525, 4.684, 1.852], [9.399, 3.685, 8.611], [2.986, 8.025, 7.05], [8.185, 6.597, 10.059], [5.902, 2.872, 4.979], [0.743, 9.31, 7.022], [1.223, 7.318, 5.178], [7.042, 7.216, 2.494], [4.255, 6.222, 4.941], [3.976, 8.063, 0.394], [5.699, 10.207, 1.454], [6.579, 0.631, 8.896], [4.059, 0.356, 8.903], [8.793, 3.813, 1.472], [3.291, 2.441, 5.808], [1.56, 4.759, 5.847], [8.619, 3.771, 5.395], [5.499, 5.993, 9.215], [8.348, 2.029, 3.354], [10.041, 1.405, 5.391], [9.49, 5.878, 3.241], [6.781, 9.825, 3.894], [5.558, 8.538, 8.276], [3.778, 4.613, 7.772], [0.327, 3.369, 3.763], [9.489, 8.231, 1.979], [8.133, 9.667, 6.228], [0.561, 1.97, 10.197], [6.296, 2.84, 1.968], [6.252, 7.724, 5.26], [8.482, 8.975, 9.405], [4.376, 6.3, 2.374], [8.645, 7.868, 4.477], [0.549, 7.653, 9.841], [6.38, 5.02, 3.876], [2.328, 9.776, 5.026], [5.939, 3.438, 9.09], [1.467, 2.664, 7.831], [9.449, 1.097, 8.204], [0.864, 1.029, 2.481], [8.042, 1.398, 0.651], [5.339, 0.406, 6.525], [6.777, 5.247, 6.784], [2.086, 7.63, 2.226], [3.715, 3.697, 3.1], [4.508, 8.621, 3.05], [4.513, 0.928, 3.778], [3.906, 4.101, 0.178], [2.902, 1.916, 1.107], [9.294, 6.744, 7.776]], "Si": [[5.398, 10.144, 8.034], [7.932, 2.491, 1.831], [1.45, 1.133, 1.011], [3.682, 7.698, 1.937], [5.405, 10.014, 3.031], [9.351, 2.596, 4.506], [9.271, 7.522, 9.217], [8.634, 7.267, 2.929], [4.722, 4.543, 9.121], [7.422, 8.847, 5.042], [0.146, 2.451, 8.689], [1.844, 8.594, 5.981]], "Y": [[9.92, 5.93, 5.828], [4.984, 6.761, 6.896], [2.655, 8.907, 9.017], [6.326, 7.858, 0.157], [7.687, 4.888, 8.755], [2.001, 1.443, 4.23], [2.485, 5.681, 3.954], [5.204, 1.727, 0.194]]}}, "structure_relaxed_by_dft": {"cubic_cell_side_angstrom": 10.247, "positions_angstrom": {"Al": [[0.777, 8.383, 1.246], [5.617, 6.687, 3.741], [9.652, 0.17, 6.64], [4.793, 1.594, 5.424], [6.924, 4.257, 5.401], [2.908, 3.71, 1.524], [5.458, 3.602, 3.346], [8.23, 0.479, 9.428], [10.127, 4.445, 2.394], [2.54, 3.625, 6.855]], "O": [[1.529, 9.854, 0.455], [1.524, 4.702, 1.864], [9.429, 3.692, 8.581], [2.995, 8.051, 7.033], [8.174, 6.602, 10.039], [5.897, 2.881, 4.973], [0.741, 9.315, 7.011], [1.223, 7.29, 5.196], [7.051, 7.228, 2.494], [4.266, 6.215, 4.938], [3.996, 8.089, 0.394], [5.675, 10.219, 1.458], [6.568, 0.65, 8.895], [4.06, 0.36, 8.895], [8.797, 3.801, 1.476], [3.284, 2.413, 5.791], [1.58, 4.737, 5.868], [8.625, 3.757, 5.405], [5.493, 5.98, 9.214], [8.327, 2.026, 3.366], [10.048, 1.397, 5.387], [9.5, 5.884, 3.252], [6.769, 9.835, 3.899], [5.568, 8.545, 8.273], [3.8, 4.596, 7.758], [0.325, 3.348, 3.754], [9.482, 8.232, 1.97], [8.12, 9.677, 6.238], [0.548, 2.033, 10.234], [6.295, 2.849, 1.958], [6.255, 7.731, 5.259], [8.47, 8.98, 9.409], [4.366, 6.302, 2.355], [8.655, 7.9, 4.476], [0.543, 7.664, 9.851], [6.397, 5.034, 3.882], [2.303, 9.727, 4.967], [5.942, 3.431, 9.073], [1.506, 2.623, 7.858], [9.466, 1.09, 8.225], [0.802, 0.955, 2.474], [8.04, 1.406, 0.652], [5.325, 0.388, 6.521], [6.798, 5.263, 6.789], [2.091, 7.68, 2.213], [3.729, 3.73, 3.093], [4.532, 8.6, 3.06], [4.494, 0.92, 3.777], [3.903, 4.041, 0.154], [2.87, 1.913, 1.177], [9.322, 6.764, 7.782]], "Si": [[5.398, 10.149, 8.032], [7.928, 2.492, 1.842], [1.416, 1.142, 1.031], [3.684, 7.707, 1.932], [5.395, 10.013, 3.034], [9.349, 2.586, 4.503], [9.273, 7.529, 9.222], [8.644, 7.274, 2.945], [4.725, 4.529, 9.109], [7.42, 8.857, 5.041], [0.168, 2.454, 8.701], [1.83, 8.588, 5.976]], "Y": [[9.939, 5.9, 5.872], [4.997, 6.77, 6.894], [2.658, 8.902, 9.007], [6.33, 7.845, 0.137], [7.697, 4.857, 8.762], [1.998, 1.39, 4.201], [2.492, 5.677, 3.985], [5.164, 1.732, 0.199]]}}, "run_times": ["a learned potential's quench at 7 K/ps in LAMMPS, 4 melts to a run, 4 runs (403 atoms): 3,489 to 4,360 s each on 4 vCPUs (AMD EPYC).", "a learned potential's quench of 6 small cells in LAMMPS (81 atoms): 202 s on 4 vCPUs (AMD EPYC).", "r²SCAN relaxation, 6 runs (79 to 81 atoms): 24 to 53 s each on 16 vCPUs (Intel Xeon).", "r²SCAN single point, 6 runs (79 to 81 atoms): 8 to 12 s each on 16 vCPUs (Intel Xeon).", "HSE06 single point, 6 runs (79 to 81 atoms): 19 to 32 s each on 16 vCPUs (Intel Xeon)."]}